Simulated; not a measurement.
{"reaction": "SiHCl(CH2CH3)2 + Zn(C2H5)2 → SiH(CH2CH3)3 + Zn(C2H5)Cl", "what": "Exchange of ligands in the gas: Cl on Si changes places with C2H5 on the Zn of Zn(C2H5)2.", "about": "One reaction of two uncharged molecules in the gas. The first is a precursor for atomic layer or chemical vapour deposition, a fragment of one or the product of its earlier exchanges, and the other a co-reactant, etchant, by-product or radical that it may meet. Such reactions run where doses overlap, and are only analogues of those on a surface. The reaction was listed by rule, so the same pair may react faster in another way, and its molecules may never have been made. Each is taken as a monomer, though some, such as BH3 and many of Al's, dimerise. Formulas show which atoms are joined, and no multiple bonds.", "method": {"program": "PySCF 2.15.1, in Gaussian basis sets with density fitting. Elements beyond Kr have scalar-relativistic core potentials, and lighter ones no relativity.", "search": "The learned potential OrbMol-v2 searched each molecule's shapes, conformers and spins. It sought the path from random guesses with the bonds half made, and by drawing the free molecules together, and followed each saddle down on both sides. Isomers of one complex are taken to interconvert freely.", "structures": "The lowest few forms of each molecule and the lowest path's saddles were relaxed in ωB97X-D3(BJ), in def2-TZVP with def2-SVP on C and H. So were that path's intermediates, and the reactants' complex and the deepest one where the potential binds them by over 34 kJ/mol, in one whole spin. That functional also gave the harmonic vibrations (by finite differences), the dipoles, the Mayer bond orders and the Hirshfeld charges, whose free atoms are spherical, spin-restricted Hartree–Fock ones.", "energies": "Single points on those structures in def2-TZVPD, with no counterpoise correction. ωB97M-V is the main method, and each molecule has the spin that is lowest in it. Open shells are unrestricted, and so is a singlet saddle, pair's complex or molecule with a partly filled d shell, where ωB97X-D3(BJ) finds that lower. Those states were tested for stability only in that functional, from which the others start. The d⁰ molecules of Cr, Ru and Os were tested too, unless a doubt says otherwise, but are taken as open shells only where all four functionals prefer that by 8 kJ/mol or more, since exact exchange favours it. Other singlet molecules are restricted and untested. r²SCAN has no exact exchange, and usually puts barriers too low. Spin–orbit coupling is left out, but for the levels of free O, OH and halogen atoms, which are from separate first-order PBE0 runs in our DFT code.", "CCSD(T)": "On restricted Hartree–Fock orbitals with a frozen core, in def2-TZVPP, plus MP2's change on going to def2-QZVPP. It isn't extrapolated to a complete basis. Transition metals' outer s and p shells, and the d shells of Ga to Br and In to I, are correlated in these valence bases with no counterpoise correction, which overbinds their saddles and complexes (by up to 26 kJ/mol, or 39%, in a few tests in MP2).", "thermal_terms": "Ideal gases at 1 bar, of rigid rotors with unscaled harmonic vibrations, each in one conformer. The entropy of modes under about 100 cm⁻¹ is damped by Grimme's formula. All the methods share these terms.", "rates": "Transition-state theory from the free reactants over each saddle, with Eckart's tunnelling. That is in series with their meeting, as hard spheres 5 Å across, and with the products' parting, by detailed balance with such a meeting (or for a single product, with its falling apart at kT/h). They're forward rates, in the limit of high pressure, with any complex in a steady state. An error of 10 kJ/mol changes one eightfold at 300 °C. The shared entropies' error can be tenfold too, and isn't in the spread."}, "known_errors": ["Against measurements on small molecules, ωB97M-V missed three of our five marks. Its reaction enthalpies are off by 7 kJ/mol on average (8%) in 27 cases with no transition metal, which passed, and by 20 (24%) in 14 with one, which missed. Its 16 rates of abstraction are off threefold on average, which passed. Its 12 other rates are off twentyfold, and their changes between like cases by 106%, which missed. The worst are its only two of transition metals: Ti(NMe2)4 with NH3 is ten million times too slow, for no known reason, and Fe(CO)4 with H2, which changes spin, 20,000 times too fast. Its 20 activation energies are off by 7 kJ/mol (42%), which missed. In that order CCSD(T), which lacks that Ti case, is off by 6%, 16%, elevenfold, eightfold and 21%. Four more cases have no calculated rate. Nearly all the rates are of silanes and germanes, and none is of Mo, W, Ru, Rh or Ir, nor of an exchange between centres, a silylation, an addition to an oxo or a transfer of O.", "In 47 random cases with a rate, most of them small, a separate search from other random starts gave one over ten times higher in 1 (2%), by 300,000 times, and over ten times lower in 2.", "DFT refines only the potential's lowest saddle for a stage, unless that fails. "], "molecules": {"SiHCl(CH2CH3)2": {"spin": "singlet", "reacting_bonds": ["Si–Cl 2.07 Å, order 1.09"], "charges_e": ["Si +0.36"], "dipole_D": 2.16, "symmetry_number": 1}, "Zn(C2H5)2": {"spin": "singlet", "reacting_bonds": ["Zn–C 1.96 Å, order 0.97"], "charges_e": ["Zn +0.48"], "dipole_D": 0.13, "symmetry_number": 2}, "SiH(CH2CH3)3": {"spin": "singlet", "reacting_bonds": ["Si–C 1.88 Å, order 1.08"], "charges_e": ["Si +0.34"], "dipole_D": 0.62, "symmetry_number": 1}, "Zn(C2H5)Cl": {"spin": "singlet", "reacting_bonds": ["Zn–Cl 2.11 Å, order 1.02"], "charges_e": ["Zn +0.50"], "dipole_D": 2.61, "symmetry_number": 1}}, "reaction_enthalpy_at_298_K_kJ_mol": {"ωB97M-V": -59.6, "PW6B95-D3(BJ)": -60.0, "PBE0-D3(BJ)": -60.0, "r²SCAN-D4": -58.3, "CCSD(T)": -57.0, "range": "3.0 kJ/mol, 5% of their mean size", "signs": "agree"}, "of_which_zero_point_kJ_mol": 2.9, "reaction_entropy_at_298_K_J_mol_K": -18.4, "ωB97M-V_reaction_free_energy_at_1_bar_kJ_mol": {"100 °C": -52.9, "200 °C": -51.2, "300 °C": -49.5, "400 °C": -47.8}, "paths": [{"whole_spin": "singlet", "tries": 224, "path": "The lowest found. A lower one may exist.", "stages": [{"saddle_between": "the reactants' complex and the products' complex, by descents on the potential, whose saddle is like this one", "imaginary_mode_cm-1": "239i", "enthalpy_over_the_free_reactants_at_298_K_kJ_mol": {"ωB97M-V": 96.7, "PW6B95-D3(BJ)": 90.0, "PBE0-D3(BJ)": 91.7, "r²SCAN-D4": 90.2, "range": "6.7 kJ/mol, 7% of their mean size", "signs": "agree"}, "of_which_zero_point_kJ_mol": 4.1, "entropy_at_298_K_J_mol_K": -207.9, "parting": ["Si–Cl 2.30 Å, order 0.71", "Zn–C 2.04 Å, order 0.70"], "forming": ["Si–C 2.47 Å, order 0.37", "Zn–Cl 2.46 Å, order 0.39"], "other_bonds_between_the_two": ["Si–Zn 2.71 Å, order 0.13"], "charge_on_the_first_reactants_atoms_e": -0.07, "structure_Å": "C 0.00 0.00 0.00; H -0.64 0.54 -0.72; H 1.04 0.31 -0.18; H -0.07 -1.08 -0.23; C -0.43 0.29 1.44; H 0.18 -0.30 2.15; H -1.46 -0.06 1.61; Si -0.54 2.11 1.91; H -1.54 2.14 3.02; Cl 1.51 2.79 1.09; C -1.44 3.14 0.63; H -1.32 4.21 0.90; H -0.94 3.03 -0.35; C -2.92 2.76 0.56; H -3.41 2.87 1.54; H -3.47 3.39 -0.16; H -3.05 1.71 0.24; Zn 1.80 1.33 3.04; C 3.14 -0.11 3.03; H 2.87 -0.87 3.78; H 4.09 0.33 3.37; C 3.33 -0.77 1.65; H 2.41 -1.28 1.32; H 3.58 -0.03 0.88; H 4.13 -1.52 1.66; C 0.63 2.68 4.02; H 0.13 3.57 3.60; H 1.61 3.12 4.30; C -0.10 2.17 5.26; H -1.06 1.71 4.99; H -0.31 2.97 5.99; H 0.49 1.40 5.78"}]}], "rates": {"°C": [100, 200, 300, 400], "log10_rate_constant_cm3_per_molecule_and_s": {"ωB97M-V": [-30.8, -27.8, -25.8, -24.4], "PW6B95-D3(BJ)": [-29.9, -27.1, -25.2, -23.9], "PBE0-D3(BJ)": [-30.1, -27.3, -25.4, -24.0], "r²SCAN-D4": [-29.9, -27.1, -25.3, -23.9], "range": [0.9, 0.7, 0.6, 0.5]}, "ωB97M-V_log10_chance_per_collision": [-21.3, -18.3, -16.4, -15.0], "ωB97M-V_limited_at_300_°C_by": "a saddle", "ωB97M-V_tunnelling_factor_at_the_highest_saddle": [1.0, 1.0, 1.0, 1.0]}, "run_times": ["search over shapes, conformers and spins, with the learned potential OrbMol-v2, 4 runs (9 to 23 atoms): 19 to 55 s each on 4 vCPUs (AMD EPYC, Intel Xeon).", "ωB97X-D3(BJ) relaxations and vibrations, and single points in four functionals, in PySCF, 3 runs (15 to 23 atoms): 303 to 886 s each on 8 vCPUs (AMD EPYC, Intel Xeon).", "ωB97X-D3(BJ) relaxations and vibrations, and single points in four functionals, in PySCF (9 atoms): 205 s on 4 vCPUs (AMD EPYC).", "search for a reaction's path, with the learned potential OrbMol-v2, 2 runs (32 atoms): 1,413 to 1,931 s each on 16 vCPUs (AMD EPYC).", "ωB97X-D3(BJ) saddle search and vibrations, and single points in four functionals, in PySCF (32 atoms): 2,801 s on 16 vCPUs (AMD EPYC).", "CCSD(T) in a triple-zeta basis, and MP2 in that and a quadruple-zeta one, in PySCF, 2 runs (15 to 17 atoms): 1,568 to 1,582 s each on 16 vCPUs (AMD EPYC).", "CCSD(T) in a triple-zeta basis, and MP2 in that and a quadruple-zeta one, in PySCF (23 atoms): 4,582 s on 32 vCPUs (AMD EPYC).", "CCSD(T) in a triple-zeta basis, and MP2 in that and a quadruple-zeta one, in PySCF (9 atoms): 350 s on 8 vCPUs (AMD EPYC)."]}